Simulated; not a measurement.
{"formula": "CaN", "space_group": "C2/m", "property": "surface energy and band edges", "of": {"face": "(1 0 0)", "termination": "half a plane of N, with half a plane of N at 0.60 Å and Ca at 2.14 Å beneath it as cut"}, "method": {"name": "r²SCAN on a slab, with HSE06 for the band edges that are marked so", "program": "dft"}, "notes": ["The cut isn't flat, but goes round some atoms.", "The cut breaks 22.5 Ca–N (2.41 to 2.78 Å) bonds per nm², for the two new faces together.", "The slab is bare and stoichiometric. A learned potential (PET-OMat) chose its cut and starting positions, from which r²SCAN relaxed it, with its middle held.", "The remaining notes are on the crystal's structure and ground state.", "r²SCAN can choose the wrong magnetic order, or give one to a crystal that really has none."], "caution": "Some of these results are doubtful; see the notes after them.", "values": {"surface_energy_J_per_m2": null, "ionisation_energy_eV": null, "electron_affinity_eV": null}, "structure": {"cell": {"a": 12.659, "b": 3.552, "c": 6.264, "beta": 94.73}, "sites": [["Ca", "4i", 0.1455, 0, 0.4135], ["Ca", "4i", 0.3414, 0, 0.1143], ["N", "4i", 0.2589, 0, 0.7522], ["N", "4i", 0.4761, 0, 0.4093]], "relaxed_in": "r²SCAN", "starting_structure": "a guess, made by putting other elements into another crystal's structure, and relaxing or resizing it with learned potentials", "slab": {"atoms": 48, "thickness_A": 18.9, "surface_cell": {"a": 7.1, "b": 7.2, "gamma": 119.6}}}, "ground_state": {"method": "r²SCAN", "program": "dft", "energy_above_hull_meV_per_atom": 0, "magnetic_order": "antiferromagnetic"}, "notes_on_the_results": {"notes": ["The slab, or the cell that it's set against, may not have kept the crystal's state of spins and orbitals, since the slab has under a quarter of that cell's gap. So its figures are unreliable, and none is given as a value.", "The remaining notes are on the crystal's structure and ground state.", "Where a spin is spread over several atoms, as here, the gap in r²SCAN was typically about half of HSE06's in our tests."], "on_the_method": {"known_error": "None applies, since it gives no value."}}, "run_times": {"this_property": ["The learned potential PET-OMat, first guess at the structure, which DFT may not use (16 atoms): 8 s on 4 vCPUs (Intel Xeon).", "The learned potential PET-OMat, screening and relaxations of candidate slabs, 3 runs (at most 96 atoms): from 59 s (1 face) to 6.1 min (14 faces) on 16 vCPUs (AMD EPYC), summing to 8.4 min.", "r²SCAN single point, 18 runs (spin-polarised): from 11 s (16 atoms, 96 k-points) to 13 min (48 atoms, 64 k-points, cell with vacuum) on 16 vCPUs (AMD EPYC), summing to 46 min.", "r²SCAN relaxation in a fixed cell, 10 runs (spin-polarised, cell with vacuum): from 40 s (32 atoms, 16 k-points, 6 steps) to 7.9 min (48 atoms, 30 k-points, 7 steps) on 16 vCPUs (AMD EPYC), summing to 31 min.", "HSE06 single point with band energies (16 atoms, 36 k-points, bands at 6 k-points, spin-polarised): 32 s on 16 vCPUs (AMD EPYC).", "r²SCAN single point with band energies, 4 runs (spin-polarised): from 8 s (16 atoms, 36 k-points, bands at 1 k-point) to 3.3 min (64 atoms, 16 k-points, bands at 20 k-points, cell with vacuum) on 16 vCPUs (AMD EPYC), summing to 4.8 min.", "HSE06 single point, 4 runs (spin-polarised, cell with vacuum): from 1.9 min to 3.3 min (both of those: 32 atoms, 9 k-points) on 16 vCPUs (AMD EPYC), summing to 11 min.", "Together these used 27 vCPU-hours.", "These runs were for 4 cuts of its faces together."]}}